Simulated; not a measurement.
{"property": "how strain changes a point defect's energies", "host": "polar orthorhombic HfO2", "formula": "HfO2", "defect": "an interstitial H paired with an interstitial H", "symbol": "H_i–H_i", "method": "Plane-wave PAW DFT, in a supercell of 144 sites with one k-point away from Γ, Gaussian smearing of 0.01 eV and no symmetry, at 0 K and without vibrations, dispersion or spin–orbit coupling. Each charge starts from its own lowest site, structure and spin, which a search of many sites, rebonded shapes and random moves had found in r²SCAN and HSE06, without strain and with an older build. HSE06 relaxed the atoms to 0.005 eV/Å without strain, and to 0.01 at each strain of the series. DD-r²SCAN and r²SCAN each moved the atoms again, without strain. Each method has its own lattice and elastic constants, and its cutoff's middle is 510 eV in HSE06, 570 eV in DD-r²SCAN and 570 eV in r²SCAN. DD-r²SCAN is a dielectric-dependent global hybrid on r²SCAN, whose 21.2% of exact exchange is the inverse of r²SCAN's optical permittivity. Each relaxed cell was searched for lower electronic states. A strained one starts from the unstrained structure and magnetic order, so another form may come lower under strain. Dipoles come from the stress less the perfect supercell's, averaged over the defect's own symmetry. Charged formation energies have Kumagai and Oba's correction, with r²SCAN's static permittivity and its slope in the strain. Their dipoles take the band edge's own slope, in place of the program's estimated offset.", "known_error": "Against measurements, and as a share of their mean size, HSE06 missed the volumes of 12 dopants in Si, Ge, GaAs and diamond by 20% on average, the pressure shifts of 16 levels in Si, Ge, GaAs and InP by 19%, and the traceless dipoles of 6 defects in Si and diamond by 26%, with every clear sign right. Most of those levels' shifts are largely the band's own. No other host was checked, and so no oxide or nitride.", "definitions": "Strain and stress are positive in tension. The conventional cell's a lies along x and its b in the plane of x and y, and tensors are listed as xx, yy, zz, yz, xz and xy. The elastic dipole is minus the formation energy's slope in the strain, with the atoms' chemical potentials fixed. The relaxation volume is that energy's slope in the pressure, where 1 Å³ is 6.24 meV/GPa. It's the crystal's change of volume at a fixed number of sites. An atom's listed neighbours are only its nearest, and may leave out bonds that are over about a tenth longer. A charged defect's values depend on where its electrons go, and have the Fermi level tied to the valence band's top unless they name the conduction band. Where a strain splits either edge, dipoles and slopes take its mean, while the series takes the highest valence state and the lowest conduction one. Under biaxial strain the crystal is a film on the named plane with a free face, and under uniaxial stress a bar along the named direction with free sides, both by linear elasticity. The values hold only for the printed form and its copies under the host's symmetry. Any form on an unlike site or along an unlike bond wasn't strained, though it can lie close in energy and have slopes of the other sign.", "notes": ["At the charge +2: In the search this pair lay above its separated parts at every Fermi level, so it isn't bound, and would last only while they can't move."], "host_crystal": {"space_group": "Pca2_1", "a_b_c_Å": {"HSE06": [5.245, 5.034, 5.061], "DD-r²SCAN": [5.226, 5.017, 5.043], "r²SCAN": [5.246, 5.03, 5.059]}, "volume_per_atom_Å3": {"HSE06": 11.14, "DD-r²SCAN": 11.02, "r²SCAN": 11.12}, "bulk_modulus_GPa": {"HSE06": 222, "DD-r²SCAN": 235, "r²SCAN": 223}, "elastic_constants_in_HSE06_GPa": {"C11": 384, "C12": 146, "C13": 108, "C22": 425, "C23": 134, "C33": 416, "C44": 100, "C55": 93, "C66": 137}, "band_gap_eV": {"HSE06": 6.09, "DD-r²SCAN": 6.9, "r²SCAN": 4.94}, "gap_under_pressure_meV_per_GPa": {"HSE06": 8.8, "DD-r²SCAN": 11.3, "r²SCAN": 11.1}, "dipole_to_add_per_unit_charge_for_the_conduction_band_in_HSE06_eV": [-0.1, 2.9, 3.4, 0.0, 0.0, 0.0]}, "states": [{"charge": 2, "net_spin_μB": 0, "structure_in_HSE06": {"point_group_within_0.1_Å": "1", "in_words": "One H lies between the sites, with 1 O at 0.97 Å. A second has the same distances.", "nearest_atoms_Å": ["H -0.13 -0.93 -1.25", "H 0.12 0.92 1.25", "O 0.59 -0.38 -1.58", "O -0.62 0.38 0.93"]}, "Bader_charges_and_volumes_in_HSE06": "H +0.58 e and 1.6 Å³; H +0.58 e and 1.5 Å³; the perfect host's Hf +2.78 e and 9.7 Å³; the perfect host's O -1.39 e and 11.9 Å³", "elastic_dipole_eV": {"HSE06": [8.4, 1.7, 5.7, -0.4, 0.0, -5.4], "DD-r²SCAN": [8.2, 1.3, 5.3, -0.4, 0.0, -5.4], "r²SCAN": [8.0, 1.8, 5.4, -0.4, 0.0, -5.2]}, "relaxation_volume_Å3": {"HSE06": 4.0, "DD-r²SCAN": 3.5}, "relaxation_volume_with_the_Fermi_level_at_the_conduction_band_Å3": {"HSE06": 6.8, "DD-r²SCAN": 7.1, "r²SCAN": 7.3}, "slopes_of_the_formation_energy": {"meV_per_%_of_biaxial_strain": {"(0 0 1)": {"HSE06": -68, "DD-r²SCAN": -64, "r²SCAN": -65}}, "meV_per_%_of_strain_under_uniaxial_stress": {"[1 0 0]": {"HSE06": -70, "DD-r²SCAN": -69, "r²SCAN": -66}}}}, {"charge": 0, "net_spin_μB": 0, "structure_in_HSE06": {"point_group_within_0.1_Å": "1", "in_words": "One H lies between the sites, with 1 H at 0.74 Å, 1 O at 1.72 Å, 1 Hf at 2.06 Å and 1 Hf at 2.41 Å. One H lies between the sites, with 1 H at 0.74 Å, 1 O at 1.65 Å and 2 Hf at 2.30 to 2.37 Å. The host's other largest moves are O by 0.35 Å.", "nearest_atoms_Å": ["H -0.28 0.19 -0.14", "H 0.29 -0.20 0.15", "O -0.96 1.04 -1.36", "O 1.42 -1.25 0.90", "Hf -0.28 -0.17 2.13", "Hf -2.61 -0.17 -0.41", "Hf 0.07 -2.54 -0.38"]}, "Bader_charges_and_volumes_in_HSE06": "H -0.10 e and 3.1 Å³; H +0.05 e and 2.8 Å³", "elastic_dipole_eV": {"HSE06": [7.0, 8.9, 6.2, -0.1, 0.1, -0.4], "DD-r²SCAN": [7.3, 9.4, 6.8, -0.1, 0.2, -0.5], "r²SCAN": [7.3, 9.2, 6.6, -0.1, 0.2, -0.5]}, "relaxation_volume_Å3": {"HSE06": 5.3, "DD-r²SCAN": 5.3, "r²SCAN": 5.5}, "slopes_of_the_formation_energy": {"meV_per_%_of_biaxial_strain": {"(0 0 1)": {"HSE06": -123, "DD-r²SCAN": -126, "r²SCAN": -126}}, "meV_per_%_of_strain_under_uniaxial_stress": {"[1 0 0]": {"HSE06": -34, "DD-r²SCAN": -32, "r²SCAN": -33}}}}, {"charge": -2, "net_spin_μB": 0, "structure_in_HSE06": {"point_group_within_0.1_Å": "1", "in_words": "One H lies between the sites, with 1 Hf at 1.91 Å, 4 O at 2.08 to 2.28 Å, 2 Hf at 2.11 to 2.12 Å and 1 H at 2.15 Å. One H lies between the sites, with 2 Hf at 1.94 to 2.00 Å, 1 H at 2.15 Å, 3 O at 2.16 to 2.27 Å and 1 Hf at 2.19 Å. One O has 3 Hf at 2.06 to 2.21 Å, 1 H at 2.16 Å and 1 H at 2.40 Å, and lies 0.66 Å from a site of O, which in the perfect crystal has 3 neighbours at a mean 2.10 Å. In all, the count of empty sites is 0, and that of guests and atoms off their own sites 4. The host's other largest moves are Hf by 0.34 Å.", "nearest_atoms_Å": ["O 0.40 0.21 -1.87", "O -0.73 -0.46 1.76", "H -0.58 0.88 0.07", "H 0.94 -0.64 0.04", "Hf -0.92 -0.94 -0.39", "Hf 1.20 -1.18 1.95", "Hf 1.38 1.44 -0.50", "Hf -1.37 1.51 1.93", "O 0.21 2.70 0.72", "O 1.98 0.66 1.44", "O -2.14 0.38 -1.46", "O 0.11 -2.64 0.71"]}, "Bader_charges_and_volumes_in_HSE06": "H -0.55 e and 5.2 Å³; H -0.55 e and 5.4 Å³; O -1.36 e and 10.8 Å³", "elastic_dipole_eV": {"HSE06": [-0.2, 13.3, 15.1, 3.6, 1.5], "DD-r²SCAN": [0.1, 14.2, 15.9, 3.7, 1.4], "r²SCAN": [0.4, 13.6, 15.5, 3.7, 3.7, 1.4]}, "relaxation_volume_Å3": {"HSE06": 6.4, "DD-r²SCAN": 6.7, "r²SCAN": 6.9}, "relaxation_volume_with_the_Fermi_level_at_the_conduction_band_Å3": {"HSE06": 3.6, "DD-r²SCAN": 3.1, "r²SCAN": 3.3}, "slopes_of_the_formation_energy": {"meV_per_%_of_biaxial_strain": {"(0 0 1)": {"HSE06": -43, "DD-r²SCAN": -47, "r²SCAN": -47}}, "meV_per_%_of_strain_under_uniaxial_stress": {"[1 0 0]": {"HSE06": 66, "DD-r²SCAN": 71, "r²SCAN": 64}}}}], "levels": [{"transition": "(+2/0)", "above_the_valence_band_eV": {"HSE06": 3.83, "DD-r²SCAN": 4.22, "r²SCAN": 2.97}, "growth_of_its_distance_from_the_valence_band_meV_per_GPa": {"HSE06": 4, "DD-r²SCAN": 6, "r²SCAN": 5}, "growth_of_its_distance_from_the_conduction_band_meV_per_GPa": {"HSE06": 5, "DD-r²SCAN": 6, "r²SCAN": 6}}, {"transition": "(0/-2)", "above_the_valence_band_eV": {"HSE06": 4.09, "DD-r²SCAN": 4.51, "r²SCAN": 3.28}, "growth_of_its_distance_from_the_valence_band_meV_per_GPa": {"HSE06": 4, "DD-r²SCAN": 4, "r²SCAN": 4}, "growth_of_its_distance_from_the_conduction_band_meV_per_GPa": {"HSE06": 5, "DD-r²SCAN": 7, "r²SCAN": 7}}], "agreement_of_the_methods": "Each of the defect's volumes and slopes has 3 methods. Of the 15 that aren't close to zero, they agree on every sign, and their range is a median 9% of the largest size. They agree on the order of the charges' volumes.", "series_in_HSE06": {"hydrostatic_pressure": {"volume_change_%": [-1.5, 0.0, 1.5], "pressure_GPa": [3.48, 0.0, -3.15], "band_gap_eV": [6.121, 6.085, 6.062], "charge_+2": {"change_in_formation_energy_meV": [79, 0, -88], "the_same_at_the_conduction_band_meV": [150, 0, -135], "mean_distance_from_H_to_its_1_nearest_O_Å": [0.968, 0.968, 0.968]}, "charge_0": {"change_in_formation_energy_meV": [112, 0, -106], "mean_distance_from_H_to_its_1_nearest_H_Å": [0.741, 0.742, 0.743]}, "charge_-2": {"change_in_formation_energy_meV": [132, 0, -127], "mean_distance_from_H_to_its_3_nearest_Hf_Å": [2.033, 2.046, 2.058], "mean_distance_from_H_to_its_2_nearest_Hf_Å": [1.964, 1.969, 1.973]}, "(+2/0)_above_the_valence_band_eV": [3.845, 3.819], "(0/-2)_above_the_valence_band_eV": [4.098, 4.088, 4.078]}, "biaxial_strain_on_(0 0 1)": {"strain_%": [-2.0, -1.0, 0.0, 1.0, 2.0], "stress_GPa": [-10.51, -5.04, 0.0, 4.52, 8.34], "volume_change_per_unit_strain": 1.42, "band_gap_eV": [6.093, 6.098, 6.085, 6.081, 6.102], "rise_of_the_valence_top_beyond_its_mean_slope_meV": [17, -2, 0, -3, -18], "charge_+2": {"change_in_formation_energy_meV": [179, 66, 0, -69, -146], "the_same_at_the_conduction_band_meV": [194, 91, 0, -77, -113], "mean_distance_from_H_to_its_1_nearest_O_Å": [0.968, 0.968, 0.968, 0.968, 0.968]}, "charge_0": {"change_in_formation_energy_meV": [241, 122, 0, -124, -248], "mean_distance_from_H_to_its_1_nearest_H_Å": [0.741, 0.741, 0.742, 0.744, 0.746]}, "charge_-2": {"change_in_formation_energy_meV": [-7, 30, 0, -53, -126], "mean_distance_from_H_to_its_3_nearest_Hf_Å": [2.028, 2.037, 2.046, 2.057, 2.073], "mean_distance_from_H_to_its_2_nearest_Hf_Å": [1.992, 1.981, 1.969, 1.956, 1.942]}, "(0/-2)_above_the_valence_band_eV": [3.964, 4.042, 4.088, 4.123, 4.149]}, "uniaxial_stress_along_[1 0 0]": {"strain_%": [-1.0, 0.0, 1.0], "stress_GPa": [-3.36, 0.0, 3.11], "volume_change_per_unit_strain": 0.54, "band_gap_eV": [6.071, 6.085, 6.102], "charge_+2": {"change_in_formation_energy_meV": [72, 0, -68], "the_same_at_the_conduction_band_meV": [44, 0, -35], "mean_distance_from_H_to_its_1_nearest_O_Å": [0.968, 0.968, 0.969]}, "charge_0": {"change_in_formation_energy_meV": [33, 0, -36], "mean_distance_from_H_to_its_1_nearest_H_Å": [0.742, 0.742, 0.743]}, "charge_-2": {"change_in_formation_energy_meV": [-74, 0, 62], "mean_distance_from_H_to_its_3_nearest_Hf_Å": [2.038, 2.046, 2.055], "mean_distance_from_H_to_its_2_nearest_Hf_Å": [1.97, 1.969, 1.966]}, "(0/-2)_above_the_valence_band_eV": [4.035, 4.088, 4.137]}}, "run_times": ["HSE06 relaxation and search for lower states of the perfect supercell, in the DFT code (144 atoms): 43 s on one H200.", "HSE06 relaxation and search for lower states, in the DFT code, 3 runs (146 atoms): 41 to 48 s each on one H200.", "HSE06 relaxations and searches for lower states under strain of the perfect supercell, in the DFT code, 3 runs (144 atoms): 71 to 142 s each on one H200.", "HSE06 relaxations and searches for lower states under strain, in the DFT code, 3 runs (146 atoms): 268 to 303 s each on one H200.", "DD-r²SCAN relaxation and search for lower states of the perfect supercell, in the DFT code (144 atoms): 57 s on one H100.", "DD-r²SCAN relaxation and search for lower states, in the DFT code, 3 runs (146 atoms): 56 to 64 s each on one H200.", "r²SCAN relaxation and search for lower states of the perfect supercell, in the DFT code (144 atoms): 171 s on 16 vCPUs (AMD EPYC).", "r²SCAN relaxation and search for lower states, in the DFT code, 3 runs (146 atoms): 124 to 136 s each on 16 vCPUs (AMD EPYC)."]}